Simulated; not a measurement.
{"series": "The ideal strength of wurtzite AlN in shear on (1 0 -1 0) along [-1 2 -1 0], with a guest on 1 of 6 Al sites", "what_changes": "the guest", "about": "These values are gathered from the members' own records, and the series may have further members that aren't given here. A pair of members is compared in the methods that have both. The methods disagree on it if two put it in opposite orders, each by more than any stated margin, and it's otherwise too close to tell if one is within that margin. Signs are counted likewise. A percentage is null where the mean size is within the margin. Agreement between methods doesn't show that they're right.", "quantities": [{"quantity": "the peak stress, in GPa", "methods_and_checks": ["The ideal strength is the first peak of the true stress against the engineering strain, along a path that keeps the cell's periodicity and the symmetry that the load leaves. It is an upper bound for a crystal with no defects, and real ones usually fail far below it. But where a guest's first peak comes at under 65% of the strain of the pure host's, its path is followed on, and a clearly higher peak is given in its place, unless the cell keeps a strain of over 5% along the load, or a change in energy of over 0.2 eV, once it's unloaded from there. Each functional followed its own path in VASP 6.6.1 (a patched build), but any value of HSE06's is an estimate from a single point. Earlier instabilities were tested only in the pure host. Values of this sort haven't been checked against measurements."], "members": [{"member": "B", "r2SCAN": 20.5, "PBEsol": 18.6, "RPBE": 18.9, "HSE06": 21.1}, {"member": "Sc", "r2SCAN": 14.8, "PBEsol": 12.3, "RPBE": 13.6, "HSE06": 14.2}, {"member": "Ga", "r2SCAN": 20.3, "PBEsol": 17.4, "RPBE": 18.4, "HSE06": 19.8}, {"member": "Y", "r2SCAN": 15.9, "PBEsol": 12.9, "RPBE": 14.1, "HSE06": 15.1}], "agreement": {"margin": 0.2, "all methods": {"on_each_member's_sign": {"agree": 4, "disagree": 0}, "on_each_pair's_order": {"agree": 5, "disagree": 0, "too_close_to_tell": 1}}, "PBEsol against r2SCAN": {"on_each_member's_sign": {"agree": 4, "disagree": 0}, "on_each_pair's_order": {"agree": 5, "disagree": 0, "too_close_to_tell": 1}, "mean_difference": -2.58, "mean_absolute_difference_as_percent_of_the_mean_size": 14.4, "mean_absolute_difference_in_changes_between_members_as_percent_of_their_mean_size": 17.2}, "RPBE against r2SCAN": {"on_each_member's_sign": {"agree": 4, "disagree": 0}, "on_each_pair's_order": {"agree": 5, "disagree": 0, "too_close_to_tell": 1}, "mean_difference": -1.63, "mean_absolute_difference_as_percent_of_the_mean_size": 9.1, "mean_absolute_difference_in_changes_between_members_as_percent_of_their_mean_size": 10.7}, "HSE06 against r2SCAN": {"on_each_member's_sign": {"agree": 4, "disagree": 0}, "on_each_pair's_order": {"agree": 5, "disagree": 0, "too_close_to_tell": 1}, "mean_difference": -0.325, "mean_absolute_difference_as_percent_of_the_mean_size": 3.5, "mean_absolute_difference_in_changes_between_members_as_percent_of_their_mean_size": 20.0}}}, {"quantity": "the peak stress's change from the pure host's, in per cent", "methods_and_checks": ["The ideal strength is the first peak of the true stress against the engineering strain, along a path that keeps the cell's periodicity and the symmetry that the load leaves. It is an upper bound for a crystal with no defects, and real ones usually fail far below it. But where a guest's first peak comes at under 65% of the strain of the pure host's, its path is followed on, and a clearly higher peak is given in its place, unless the cell keeps a strain of over 5% along the load, or a change in energy of over 0.2 eV, once it's unloaded from there. Each functional followed its own path in VASP 6.6.1 (a patched build), but any value of HSE06's is an estimate from a single point. Earlier instabilities were tested only in the pure host. Values of this sort haven't been checked against measurements."], "members": [{"member": "B", "r2SCAN": 3.1, "PBEsol": 11.1, "RPBE": 4.9}, {"member": "Sc", "r2SCAN": -25.8, "PBEsol": -26.8, "RPBE": -24.1}, {"member": "Ga", "r2SCAN": 2.1, "PBEsol": 3.9, "RPBE": 2.4}, {"member": "Y", "r2SCAN": -20.4, "PBEsol": -22.9, "RPBE": -21.7}], "agreement": {"margin": 2.0, "all methods": {"on_each_member's_sign": {"agree": 4, "disagree": 0}, "on_each_pair's_order": {"agree": 5, "disagree": 0, "too_close_to_tell": 1}}, "PBEsol against r2SCAN": {"on_each_member's_sign": {"agree": 4, "disagree": 0}, "on_each_pair's_order": {"agree": 5, "disagree": 0, "too_close_to_tell": 1}, "mean_difference": 1.57, "mean_absolute_difference_as_percent_of_the_mean_size": 25.9, "mean_absolute_difference_in_changes_between_members_as_percent_of_their_mean_size": 31.4}, "RPBE against r2SCAN": {"on_each_member's_sign": {"agree": 4, "disagree": 0}, "on_each_pair's_order": {"agree": 5, "disagree": 0, "too_close_to_tell": 1}, "mean_difference": 0.625, "mean_absolute_difference_as_percent_of_the_mean_size": 9.9, "mean_absolute_difference_in_changes_between_members_as_percent_of_their_mean_size": 9.8}}}]}